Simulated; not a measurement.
{"title": "Native point defects in CaSi", "crystal": {"formula": "CaSi", "structure": "CrB type", "space group": "Cmcm (63)", "r²SCAN conventional cell's edges in Å, and its angles": [4.544, 10.696, 3.901, 90.0, 90.0, 90.0]}, "method": "Plane-wave PAW DFT in our DFT code, in a periodic cell of 96 sites, at the perfect crystal's lattice at 0 K, with no spin–orbit coupling or zero-point energy. The learned potential PET-MAD proposed the starting structures, and gives none of the values. Structures and vibrations are r²SCAN's, without spin, with 0.25 eV of Gaussian smearing and k-points about 0.22 Å⁻¹ apart. Energies are single points on an interpolated mesh that is three times as fine, extrapolated from 0.15 eV of smearing to none, each with a search for lower electronic and magnetic states at 0.40 Å⁻¹. PBEsol and RPBE take those structures, scaled to their own volumes of the crystal. The smooth cutoff's middle is 360 eV in r²SCAN and 360 eV in the others. Each energy is corrected to zero pressure, by r²SCAN's stress and bulk modulus.", "lab_check": "This method missed its lab check. The main method differed from the measured values of 12 energies of vacancies' formation and migration by 12% on average; 5 elements' activation energies of self-diffusion by 3% on average; 5 elements' diffusion coefficients at high temperatures by a factor of 6.9 on average (all too low); 7 tracers' activation energies in compounds by 27% on average (5 too high); and 4 tracers' diffusion coefficients in compounds by a factor of 110 on average (all too low). Those are in Al, Co, Cu, Mo, MoSi2, Ni2Si, Ni3Al, NiAl, TiAl and W, and we found no firm value for Ru, Rh or Ir. Only the compounds' tracers were outside our limits. Compounds were taken as exactly stoichiometric, though a slight excess of one element can move their energies by more than these misses.", "our_tests": "In r²SCAN, in five or six crystals of high symmetry, cells of over twice the size moved 24 single defects' formation energies by 2% on average (0.13 eV at most), and 10 vacancies' barriers by 2% (0.08 eV). One of those cells' 9 searches for an interstitial missed its lowest form, by 0.2 eV. Denser k-points moved such energies by under 1% on average, and prefactors by up to threefold. A second search, on another potential, repeated 20 of 20 defects' barriers, and VASP's single points differed on 13 by under 1% on average (0.04 eV at most). A search can still miss a lower form or route. ", "about": "Defects are dilute and in equilibrium, which a real film may be far from at 400 °C or less. All methods take their entropies from r²SCAN's classical harmonic vibrations, with any under 1.0 THz raised to that, and with an even thermal expansion to first order. Electrons' and spins' entropies are left out. A compound's formation energies are effective ones: the slope of the Arrhenius plot of a defect's number at 300 °C, at a fixed composition, which is about zero for the defect that holds an excess. An excess of either element is held in solution, though a real crystal may shed it as another phase. Lengths are in Å, volumes in Å³, charges in e and moments in μB. Bader charges are rough, and are left out where the program found their basins unstable.", "search": "Each unlike site's vacancy or antisite was shaken, and an extra atom was tried in the holes and as dumbbells. DFT relaxed the lowest few of each. A compound's vacancy may fall lower by taking in an atom of the other element, which isn't sought here.", "supercell": [[-9.0873, -10.6957, 0.0], [9.0873, -10.6957, 0.0], [-9.0873, 0.0, 11.703]], "perfect crystal, in r²SCAN": {"Si": {"mean Bader charge": -1.33, "mean Bader volume": 32.3}, "Ca": {"mean Bader charge": 1.33, "mean Bader volume": 15.1}}, "sets of far-apart defects that keep the composition, eV": {"the vacancies of one formula unit": {"r²SCAN": 2.81, "PBEsol": 3.15, "RPBE": 2.46}, "one antisite of each kind": {"r²SCAN": 5.74, "PBEsol": 5.41, "RPBE": 5.13}, "Ca's vacancy and interstitial": {"r²SCAN": 5.26, "PBEsol": 5.06, "RPBE": 4.97}, "Si's vacancy and interstitial": {"r²SCAN": 3.97, "PBEsol": 4.01, "RPBE": 3.58}}, "defects": [{"defect": "Ca vacancy", "stoichiometric": {"effective formation energy, eV": {"r²SCAN": 1.41, "PBEsol": 1.57, "RPBE": 1.23}, "log10 of its share of the sites at 400 °C": {"r²SCAN": -10.0, "PBEsol": -11.3, "RPBE": -8.7}}, "0.2 at.% more Ca": {"effective formation energy, eV": {"r²SCAN": 2.81, "PBEsol": 3.15, "RPBE": 2.46}, "log10 of its share of the sites at 400 °C": {"r²SCAN": -17.6, "PBEsol": -20.2, "RPBE": -15.0}}, "0.2 at.% more Si": {"effective formation energy, eV": {"r²SCAN": 0.24, "PBEsol": 0.6, "RPBE": 0.24}, "log10 of its share of the sites at 400 °C": {"r²SCAN": -3.6, "PBEsol": -6.2, "RPBE": -3.5}}, "r²SCAN relaxation volume": -1.8, "in r²SCAN": {"parts": [{"part": "Ca vacancy", "neighbours": {"Si": "4 at 3.12, 2 at 3.21, 1 at 3.24", "Ca": "2 at 3.41, 4 at 3.74"}, "neighbours in the perfect cell": {"Si": "4 at 3.09, 1 at 3.13, 2 at 3.17", "Ca": "2 at 3.54, 4 at 3.83"}, "neighbours' mean Bader charges": {"Si": -1.2, "Ca": 1.35}}]}, "structure": {"elements, in order": "Si48Ca47", "positions": [[-11.3589, -10.0723, 10.7276], [-11.359, -11.4875, 8.7555], [-6.8257, -9.9489, 6.8322], [-6.8154, -11.4164, 4.8761], [-6.8332, -9.9481, 10.7277], [-6.8247, -11.4162, 8.7774], [-4.5412, -4.6192, 6.8178], [-4.5443, -6.0774, 4.8629], [-4.5216, -4.6205, 10.728], [-4.528, -6.0839, 8.7732], [-4.5555, -15.2953, 6.8318], [-4.5448, -16.7729, 4.8893], [-4.6056, -15.313, 10.7275], [-4.5839, -16.7539, 8.7734], [-2.272, -9.9733, 2.9177], [-2.2719, -11.4874, 0.9969], [-2.272, -9.9671, 6.8332], [-2.2721, -11.4218, 4.8756], [-2.2718, -9.9809, 10.7279], [-2.2722, -11.4542, 8.7801], [0.0116, -4.5997, 2.9201], [0.0401, -6.0584, 0.9783], [-9.0898, -15.3149, 6.8177], [0.0004, -6.0776, 4.8628], [-9.1091, -15.3162, 10.7281], [-9.103, -16.7794, 8.7732], [-6.8049, -9.9487, 2.92], [-6.8065, -11.416, 0.9749], [-0.0021, -15.3145, 2.9352], [-0.0157, -16.7794, 0.98], [-9.0755, -4.5998, 6.8319], [0.0009, -16.7732, 4.8893], [-9.0252, -4.6178, 10.7272], [-9.0462, -6.0585, 8.7731], [2.2611, -9.9487, 2.9203], [2.2627, -11.416, 0.9753], [2.2818, -9.9489, 6.8323], [2.2719, -11.4163, 4.8763], [-15.8851, -9.9479, 10.7277], [-6.8064, -0.7203, 8.7775], [-4.5413, -15.3147, 2.9348], [-4.5283, -16.7795, 0.9797], [-4.5547, -4.5996, 2.9202], [-4.584, -6.058, 0.9787], [-2.2719, -20.6627, 2.9193], [6.8152, -11.4543, 0.9725], [-11.3592, -9.9734, 6.8347], [-11.3591, -11.4218, 4.8769], [-11.3589, -14.574, 8.7648], [-6.8133, -6.8291, 6.8336], [-6.8158, -14.55, 4.8761], [-6.7947, -6.8148, 10.7274], [-6.8379, -14.5575, 8.7775], [-4.5464, -1.476, 6.8262], [-4.5438, -9.2115, 4.8736], [-13.6326, -12.1781, 10.7279], [-4.5421, -9.2222, 8.7805], [-4.5458, -12.1746, 6.8309], [-4.5442, -19.9072, 4.8787], [-4.5506, -12.1942, 10.7278], [-13.5699, -9.1727, 8.8238], [-2.2715, -6.8188, 2.8839], [-2.2717, -14.5739, 0.9882], [-2.272, -6.8331, 6.8143], [-2.2719, -14.5613, 4.8936], [-11.359, -17.536, 10.7281], [-2.2717, -14.6762, 8.8535], [-9.0855, -12.1743, 2.9212], [-0.0609, -9.1732, 0.9287], [-9.0845, -12.1718, 6.8258], [-0.0001, -9.2116, 4.8735], [-9.0855, -12.1782, 10.7279], [-0.0018, -9.222, 8.7805], [-6.8169, -6.8287, 2.9188], [2.2937, -3.8615, 0.9745], [0.0027, -12.1714, 2.9267], [-0.0017, -19.9177, 0.9725], [0.0017, -12.1743, 6.8309], [-9.0868, -9.2119, 4.8786], [-9.0807, -1.4989, 10.7277], [-9.1478, -9.173, 8.8236], [2.2733, -6.8289, 2.9191], [2.2498, -14.5574, 0.9752], [-6.8176, -17.5245, 6.8338], [-6.8151, -3.8542, 4.8764], [-6.8359, -17.5102, 10.7278], [-6.793, -3.8614, 8.7778], [-4.5464, -12.1714, 2.9263], [4.545, -9.2222, 0.9723], [4.5415, -12.1745, 2.9213], [-4.4829, -9.1729, 0.9282], [-2.2719, -17.5289, 2.9386], [-2.2717, -3.9802, 0.898], [-2.2717, -17.5145, 6.868], [-2.2719, -3.8661, 4.8589]]}}, {"defect": "Si vacancy", "stoichiometric": {"effective formation energy, eV": {"r²SCAN": 1.41, "PBEsol": 1.58, "RPBE": 1.23}, "log10 of its share of the sites at 400 °C": {"r²SCAN": -10.0, "PBEsol": -11.3, "RPBE": -8.7}}, "0.2 at.% more Ca": {"effective formation energy, eV": {"r²SCAN": 0.0, "PBEsol": 0.0, "RPBE": 0.0}, "log10 of its share of the sites at 400 °C": {"r²SCAN": -2.4, "PBEsol": -2.4, "RPBE": -2.4}}, "0.2 at.% more Si": {"effective formation energy, eV": {"r²SCAN": 2.57, "PBEsol": 2.55, "RPBE": 2.22}, "log10 of its share of the sites at 400 °C": {"r²SCAN": -16.5, "PBEsol": -16.3, "RPBE": -13.8}}, "r²SCAN relaxation volume": 3.5, "in r²SCAN": {"parts": [{"part": "Si vacancy", "neighbours": {"Si": "2 at 2.45", "Ca": "2 at 3.07, 4 at 3.11, 1 at 3.20"}, "neighbours in the perfect cell": {"Si": "2 at 2.44", "Ca": "4 at 3.09, 1 at 3.13, 2 at 3.17"}, "neighbours' mean Bader charges": {"Si": -1.79, "Ca": 1.31}}]}, "structure": {"elements, in order": "Si47Ca48", "positions": [[-11.3591, -11.3582, 8.7135], [-6.8224, -9.9705, 6.8242], [-6.8154, -11.4388, 4.8763], [-6.8911, -9.9596, 10.7277], [-6.8261, -11.4417, 8.7809], [-4.5443, -4.6217, 6.824], [-4.5455, -6.089, 4.8766], [-4.542, -4.601, 10.7277], [-4.5474, -6.0792, 8.7836], [-4.5423, -15.312, 6.8271], [-4.5456, -16.7848, 4.876], [-4.5403, -15.3195, 10.7277], [-4.5344, -16.7966, 8.7759], [-2.2718, -9.9774, 3.0064], [-2.2718, -11.3596, 1.0399], [-2.2718, -9.9614, 6.8756], [-2.2718, -11.4115, 4.9464], [-2.2718, -9.9554, 10.7277], [-2.2718, -11.4275, 8.7997], [-0.0014, -4.6164, 2.9254], [-0.0091, -6.1011, 0.9765], [-9.0866, -15.3175, 6.824], [0.0019, -6.089, 4.8766], [-9.0889, -15.2968, 10.7277], [-9.0835, -16.7749, 8.7836], [-6.8084, -9.9705, 2.9283], [-6.8048, -11.4418, 0.9716], [0.0007, -15.3176, 2.9285], [0.0038, -16.7749, 0.9688], [-9.0886, -4.6163, 6.827], [0.002, -16.7847, 4.876], [-9.0904, -4.6238, 10.7278], [-9.0964, -6.1009, 8.7759], [2.2648, -9.9705, 2.9283], [2.2611, -11.4417, 0.9715], [2.2787, -9.9705, 6.8242], [2.2718, -11.4388, 4.8763], [-15.827, -9.9597, 10.7277], [-6.8047, -0.746, 8.7809], [-4.5443, -15.3176, 2.9286], [-4.5474, -16.7749, 0.9688], [-4.5422, -4.6164, 2.9253], [-4.5344, -6.1011, 0.9765], [-2.2718, -20.6572, 2.8768], [6.8154, -11.4275, 0.9527], [-11.3591, -9.9772, 6.7461], [-11.3591, -11.4114, 4.806], [-11.359, -6.7588, 10.7276], [-11.3591, -14.5373, 8.7563], [-6.818, -6.8306, 6.8246], [-6.8155, -14.5632, 4.8763], [-6.8383, -6.8443, 10.7277], [-6.8217, -14.5614, 8.781], [-4.5093, -1.4804, 6.8196], [-4.5417, -9.221, 4.8995], [-13.5347, -12.1281, 10.7278], [-4.5645, -9.2144, 8.7926], [-4.548, -12.179, 6.8488], [-4.5417, -19.9167, 4.8529], [-4.5562, -12.1791, 10.7277], [-13.613, -9.2298, 8.7086], [-2.2718, -6.836, 2.9426], [-2.2718, -14.5373, 0.9964], [-2.2718, -6.8246, 6.8372], [-2.2718, -14.5642, 4.8767], [-11.3591, -17.5134, 10.7277], [-2.2718, -14.5538, 8.7698], [-9.0829, -12.179, 2.9038], [-0.0181, -9.2301, 1.0439], [-9.1217, -12.1761, 6.8195], [-0.0019, -9.221, 4.8995], [-9.1834, -12.1281, 10.7278], [0.0208, -9.2144, 8.7926], [-6.8128, -6.8306, 2.9278], [2.2781, -3.8658, 0.9715], [-0.0343, -12.1765, 2.9331], [0.0209, -19.9101, 0.9598], [0.0044, -12.179, 6.8488], [-9.0892, -9.221, 4.8529], [-9.0747, -1.4833, 10.7277], [-9.1051, -9.2297, 8.7086], [2.2692, -6.8306, 2.9279], [2.2656, -14.5615, 0.9715], [-6.8129, -17.5263, 6.8247], [-6.8154, -3.8675, 4.8762], [-6.7925, -17.54, 10.7277], [-6.8092, -3.8657, 8.781], [-4.5093, -12.1765, 2.9331], [4.5228, -9.2144, 0.9598], [4.5393, -12.179, 2.9037], [-4.5255, -9.2301, 1.0439], [-2.2718, -17.5203, 2.9153], [-2.2718, -3.8581, 0.9826], [-2.2718, -17.5317, 6.8098], [-2.2718, -3.8685, 4.8755]]}}, {"defect": "Ca on Si's site", "stoichiometric": {"effective formation energy, eV": {"r²SCAN": 3.43, "PBEsol": 3.47, "RPBE": 3.15}, "log10 of its share of the sites at 400 °C": {"r²SCAN": -24.2, "PBEsol": -24.5, "RPBE": -22.2}}, "0.2 at.% more Ca": {"effective formation energy, eV": {"r²SCAN": 0.62, "PBEsol": 0.31, "RPBE": 0.7}, "log10 of its share of the sites at 400 °C": {"r²SCAN": -9.0, "PBEsol": -6.7, "RPBE": -9.6}}, "0.2 at.% more Si": {"effective formation energy, eV": {"r²SCAN": 5.75, "PBEsol": 5.41, "RPBE": 5.14}, "log10 of its share of the sites at 400 °C": {"r²SCAN": -37.1, "PBEsol": -34.6, "RPBE": -32.5}}, "r²SCAN relaxation volume": 25.8, "in r²SCAN": {"parts": [{"part": "Ca on Si's site", "neighbours": {"Si": "2 at 2.80", "Ca": "1 at 3.23, 4 at 3.25, 2 at 3.41"}, "Bader charge": 0.49, "Bader volume": 26.0, "moment": 0.37}]}, "structure": {"elements, in order": "Si47Ca49", "positions": [[-11.359, -11.5589, 8.6375], [-6.7858, -9.9769, 6.804], [-6.8155, -11.4499, 4.8762], [-6.8977, -9.9781, 10.7278], [-6.7981, -11.4444, 8.7706], [-4.5425, -4.6424, 6.8195], [-4.541, -6.0923, 4.8561], [-4.547, -4.6389, 10.7277], [-4.5498, -6.1023, 8.7784], [-4.5507, -15.274, 6.8079], [-4.5411, -16.7881, 4.8963], [-4.5752, -15.2597, 10.7277], [-4.5534, -16.7367, 8.7614], [-2.2718, -9.9637, 2.9306], [-2.2718, -11.5604, 1.1152], [-2.2719, -9.9529, 6.8559], [-2.2719, -11.399, 4.9209], [-2.2718, -9.95, 10.7278], [-2.2719, -11.4108, 8.7865], [0.0072, -4.578, 2.9446], [0.0098, -6.0408, 0.9912], [-9.0884, -15.3381, 6.8195], [-0.0026, -6.0922, 4.8562], [-9.0839, -15.3346, 10.7277], [-9.0813, -16.7979, 8.7784], [-6.8453, -9.977, 2.9483], [-6.8329, -11.4445, 0.9819], [-0.0012, -15.3383, 2.9329], [0.006, -16.7981, 0.974], [-9.0801, -4.5781, 6.8078], [-0.0026, -16.788, 4.8962], [-9.0557, -4.5638, 10.7277], [-9.0776, -6.0409, 8.7612], [2.3016, -9.977, 2.9485], [2.2891, -11.4445, 0.982], [2.242, -9.9769, 6.8041], [2.2718, -11.4499, 4.8763], [-15.8206, -9.9781, 10.7278], [-6.8329, -0.7487, 8.7707], [-4.5425, -15.3383, 2.9329], [-4.5498, -16.7982, 0.9741], [-4.5508, -4.5782, 2.9446], [-4.5535, -6.0409, 0.9911], [-2.2718, -20.6489, 2.8965], [6.8154, -11.4109, 0.966], [-11.3591, -9.9639, 6.8213], [-11.3591, -11.399, 4.8314], [-11.359, -6.4666, 10.7277], [-11.3591, -14.594, 8.7535], [-6.8054, -6.8152, 6.8108], [-6.8154, -14.5623, 4.8763], [-6.8547, -6.8435, 10.7277], [-6.8324, -14.5569, 8.7657], [-4.5258, -1.5011, 6.8055], [-4.5318, -9.2214, 4.8822], [-13.6368, -12.236, 10.7276], [-4.5631, -9.2185, 8.7876], [-4.5344, -12.1713, 6.8314], [-4.5318, -19.917, 4.8703], [-4.548, -12.1689, 10.7277], [-13.7566, -9.1635, 8.6073], [-2.2718, -6.8391, 2.8781], [-2.2719, -14.5944, 0.999], [-2.2719, -6.8325, 6.8198], [-2.2718, -14.5603, 4.8645], [-11.3591, -17.5318, 10.7277], [-2.2718, -14.5055, 8.7365], [-9.0966, -12.1715, 2.921], [0.1262, -9.163, 1.1456], [-9.1051, -12.1969, 6.8054], [-0.0119, -9.2214, 4.8823], [-9.0814, -12.2359, 10.7276], [0.0193, -9.2185, 8.7876], [-6.8256, -6.8152, 2.9416], [2.2889, -3.8612, 0.9868], [-0.0181, -12.197, 2.947], [0.0194, -19.9143, 0.9649], [-0.0094, -12.1714, 6.8314], [-9.0992, -9.2213, 4.8702], [-9.083, -1.4733, 10.7278], [-8.9616, -9.1634, 8.6073], [2.2818, -6.8152, 2.9417], [2.2547, -14.5569, 0.9868], [-6.8256, -17.5109, 6.8109], [-6.8155, -3.8666, 4.8762], [-6.7765, -17.5392, 10.7277], [-6.7985, -3.8612, 8.7657], [-4.5256, -12.197, 2.947], [4.5241, -9.2186, 0.9649], [4.5528, -12.1714, 2.9211], [-4.6698, -9.1631, 1.1456], [-2.2719, -17.5283, 2.9327], [-2.2718, -3.8098, 1.016], [-2.2718, -17.5349, 6.8743], [-2.2718, -3.8645, 4.8877], [-11.3589, -9.6993, 10.7288]]}}, {"defect": "Si on Ca's site", "stoichiometric": {"effective formation energy, eV": {"r²SCAN": 2.32, "PBEsol": 1.94, "RPBE": 1.97}, "log10 of its share of the sites at 400 °C": {"r²SCAN": -15.6, "PBEsol": -12.8, "RPBE": -13.1}}, "0.2 at.% more Ca": {"effective formation energy, eV": {"r²SCAN": 5.13, "PBEsol": 5.09, "RPBE": 4.43}, "log10 of its share of the sites at 400 °C": {"r²SCAN": -30.8, "PBEsol": -30.6, "RPBE": -25.6}}, "0.2 at.% more Si": {"effective formation energy, eV": {"r²SCAN": -0.01, "PBEsol": 0.0, "RPBE": -0.01}, "log10 of its share of the sites at 400 °C": {"r²SCAN": -2.7, "PBEsol": -2.7, "RPBE": -2.7}}, "r²SCAN relaxation volume": -1.8, "in r²SCAN": {"parts": [{"part": "Si on Ca's site", "neighbours": {"Si": "3 at 2.51"}, "Bader charge": -0.47, "Bader volume": 28.4}], "other atoms far off any site, with that distance": [["Si", 1.0]]}, "structure": {"elements, in order": "Si49Ca47", "positions": [[-11.3865, -10.1311, 10.7277], [-11.3633, -11.5094, 8.7472], [-6.8261, -9.9544, 6.838], [-6.8165, -11.4175, 4.8787], [-6.8218, -9.9738, 10.7277], [-6.8247, -11.4246, 8.7736], [-4.5323, -4.6237, 6.81], [-4.5409, -6.0779, 4.8509], [-4.5198, -4.6237, 10.7277], [-4.5156, -6.0841, 8.7711], [-4.5559, -15.2963, 6.8403], [-4.5409, -16.7736, 4.9013], [-4.6378, -15.3141, 10.7276], [-4.6118, -16.7542, 8.7739], [-2.2718, -9.9674, 2.9012], [-2.276, -11.5095, 1.0052], [-2.2751, -9.9644, 6.8317], [-2.2731, -11.4081, 4.8696], [-2.2743, -9.9761, 10.7277], [-2.2755, -11.4541, 8.7846], [-0.0035, -4.5685, 2.9127], [0.1785, -6.0934, 0.988], [-9.0942, -15.318, 6.8049], [-0.009, -6.0797, 4.8461], [-9.1206, -15.3206, 10.7276], [-9.1054, -16.7775, 8.7674], [-6.8118, -9.949, 2.9245], [-6.8084, -11.4105, 0.9741], [-0.0069, -15.3179, 2.9474], [-0.0181, -16.7774, 0.985], [-9.0909, -4.5689, 6.84], [-0.009, -16.7755, 4.9061], [-8.9273, -4.5611, 10.7278], [-8.9092, -6.0937, 8.7651], [2.2611, -9.9544, 2.9144], [2.2626, -11.4247, 0.9788], [2.2754, -9.949, 6.8278], [2.2707, -11.4175, 4.8738], [-15.8941, -9.9412, 10.7276], [-6.8083, -0.7148, 8.7782], [-4.5321, -15.3193, 2.9424], [-4.5155, -16.7798, 0.9814], [-4.5558, -4.6005, 2.9119], [-4.6117, -6.0583, 0.9782], [-2.275, -20.6603, 2.9207], [6.8118, -11.4542, 0.9677], [-11.3591, -9.9674, 6.8512], [-11.3604, -11.4082, 4.8829], [-10.3869, -6.5947, 10.7286], [-11.3597, -14.5786, 8.762], [-6.796, -6.8432, 6.8157], [-6.8249, -14.5563, 4.866], [-6.8035, -6.8414, 10.7278], [-6.8521, -14.5564, 8.7735], [-4.5474, -1.4759, 6.8191], [-4.5444, -9.211, 4.8696], [-13.6469, -12.1899, 10.7277], [-4.5427, -9.2253, 8.7796], [-4.54, -12.1816, 6.834], [-4.5444, -19.9068, 4.8827], [-4.5493, -12.2051, 10.7276], [-13.5776, -9.1729, 8.828], [-2.264, -6.8191, 2.8613], [-2.2723, -14.5786, 0.9904], [-2.2709, -6.8297, 6.8047], [-2.2699, -14.5586, 4.9075], [-11.3606, -17.5324, 10.7277], [-2.249, -14.739, 8.9127], [-9.0947, -12.1737, 2.9135], [-0.0807, -9.124, 0.8582], [-9.0881, -12.1683, 6.8236], [-0.0012, -9.2044, 4.8535], [-9.0906, -12.1805, 10.7277], [-0.0056, -9.2157, 8.7746], [-6.8261, -6.8277, 2.9233], [2.3192, -3.8503, 0.9977], [-0.0008, -12.1683, 2.9288], [-0.0055, -19.9113, 0.9777], [-0.0076, -12.1739, 6.8389], [-9.0884, -9.2044, 4.8988], [-9.0832, -1.4688, 10.7276], [-9.1678, -9.1243, 8.8941], [2.2913, -6.8432, 2.9368], [2.2353, -14.5564, 0.9788], [-6.8262, -17.5234, 6.829], [-6.8251, -3.8607, 4.8865], [-6.847, -17.5056, 10.7276], [-6.7681, -3.8502, 8.7549], [-4.5474, -12.1716, 2.9332], [4.5447, -9.2253, 0.9728], [4.5473, -12.1816, 2.9184], [-4.4903, -9.1728, 0.9243], [-2.2707, -17.5254, 2.9476], [-2.249, -4.043, 0.8399], [-2.2642, -17.5149, 6.8905], [-2.27, -3.863, 4.8449]]}}, {"defect": "Ca interstitial", "stoichiometric": {"effective formation energy, eV": {"r²SCAN": 3.86, "PBEsol": 3.49, "RPBE": 3.74}, "log10 of its share of the sites at 400 °C": {"r²SCAN": -28.1, "PBEsol": -25.3, "RPBE": -27.2}}, "0.2 at.% more Ca": {"effective formation energy, eV": {"r²SCAN": 2.45, "PBEsol": 1.91, "RPBE": 2.51}, "log10 of its share of the sites at 400 °C": {"r²SCAN": -20.4, "PBEsol": -16.4, "RPBE": -20.9}}, "0.2 at.% more Si": {"effective formation energy, eV": {"r²SCAN": 5.02, "PBEsol": 4.46, "RPBE": 4.73}, "log10 of its share of the sites at 400 °C": {"r²SCAN": -34.5, "PBEsol": -30.4, "RPBE": -32.4}}, "r²SCAN relaxation volume": 22.3, "in r²SCAN": {"parts": [{"part": "Ca interstitial", "neighbours": {"Si": "2 at 2.73, 2 at 2.98, 1 at 3.22", "Ca": "2 at 2.75, 2 at 2.83"}, "Bader charge": 0.99, "Bader volume": 13.9}]}, "structure": {"elements, in order": "Si48Ca49", "positions": [[-11.2925, -10.0081, 10.7092], [-11.3464, -11.4433, 8.7602], [-6.8155, -9.9374, 6.8106], [-6.8154, -11.4378, 4.8874], [-6.8154, -9.9577, 10.7246], [-6.8153, -11.4093, 8.7631], [-4.5353, -4.5751, 6.865], [-4.5182, -6.0475, 4.9338], [-4.5351, -4.614, 10.7436], [-4.5364, -6.0714, 8.7909], [-4.5352, -15.2709, 6.7885], [-4.5365, -16.7672, 4.8625], [-4.5424, -15.3094, 10.7124], [-4.5183, -16.7432, 8.7197], [-2.2051, -10.0082, 2.9443], [-2.2014, -11.4962, 0.9752], [-2.2717, -9.9492, 6.8265], [-2.2592, -11.4432, 4.8932], [-2.3384, -10.0079, 10.7088], [-2.284, -11.4432, 8.7599], [-0.0086, -4.614, 2.9097], [-0.0113, -6.0914, 0.9752], [-9.0956, -15.2709, 6.7887], [-0.0071, -6.0714, 4.8625], [-9.0885, -15.3092, 10.7126], [-9.1127, -16.7431, 8.7202], [-6.8155, -9.9937, 3.006], [-6.8155, -11.3912, 0.9752], [-0.0012, -15.3093, 2.9407], [0.0652, -16.8664, 0.9753], [-9.0956, -4.5751, 6.8647], [-0.0255, -16.7431, 4.9332], [-9.0958, -4.614, 10.7436], [-9.0945, -6.0714, 8.7909], [2.2717, -9.9578, 2.9288], [2.2719, -11.4307, 0.9752], [2.2717, -9.9374, 6.8427], [2.272, -11.4094, 4.8903], [-15.9028, -9.9932, 10.6476], [-6.8155, -0.7419, 8.7663], [-4.5351, -15.3097, 2.9097], [-4.5325, -16.7872, 0.9752], [-4.5424, -4.6138, 2.941], [-4.6094, -6.1706, 0.9753], [-2.3387, -20.7036, 2.9447], [6.7453, -11.4958, 0.9753], [-11.3592, -9.9492, 6.8269], [-11.3712, -11.4432, 4.8936], [-11.3827, -6.8331, 10.7168], [-11.3505, -14.5514, 8.7829], [-6.8155, -6.808, 6.8691], [-6.8155, -14.5616, 4.8485], [-6.8154, -6.8258, 10.7369], [-6.8154, -14.5026, 8.7215], [-4.5385, -1.4691, 6.8329], [-4.5233, -9.1944, 4.8598], [-13.6012, -12.2005, 10.7269], [-4.5537, -9.2082, 8.7653], [-4.5383, -12.1649, 6.8206], [-4.5539, -19.9039, 4.8881], [-4.5745, -12.193, 10.7149], [-13.6107, -9.1944, 8.7937], [-2.2954, -6.8332, 2.9367], [-2.2272, -14.599, 0.9752], [-2.2717, -6.8176, 6.8268], [-2.2632, -14.5514, 4.8705], [-11.3357, -17.529, 10.7168], [-2.2803, -14.5514, 8.7826], [-9.1172, -12.2005, 2.9266], [0.0127, -9.2221, 0.9752], [-9.0923, -12.1649, 6.8208], [0.0103, -9.2081, 4.8879], [-9.0559, -12.1932, 10.715], [-0.0202, -9.1943, 8.7937], [-6.8155, -6.6217, 3.2398], [2.2718, -3.8515, 0.9752], [0.0313, -12.1932, 2.9384], [-0.3085, -20.0277, 0.9754], [-0.005, -12.1649, 6.8327], [-9.1075, -9.1943, 4.8597], [-9.1172, -1.5048, 10.7269], [-9.0771, -9.2082, 8.7655], [2.2718, -6.8258, 2.9164], [2.272, -14.5984, 0.9753], [-6.8155, -17.5038, 6.7844], [-6.8154, -3.807, 4.9318], [-6.8155, -17.3171, 10.4138], [-6.8155, -3.8657, 8.8049], [-4.5139, -12.2005, 2.9265], [4.531, -9.2222, 0.9752], [4.5127, -12.193, 2.9386], [-4.236, -9.3325, 0.9753], [-2.2485, -17.5291, 2.9367], [-2.3167, -3.903, 0.9752], [-2.2718, -17.5133, 6.8268], [-2.2803, -3.8557, 4.8708], [2.2709, 2.5213, 0.9755]]}}, {"defect": "Si interstitial", "stoichiometric": {"effective formation energy, eV": {"r²SCAN": 2.56, "PBEsol": 2.44, "RPBE": 2.35}, "log10 of its share of the sites at 400 °C": {"r²SCAN": -16.7, "PBEsol": -15.8, "RPBE": -15.1}}, "0.2 at.% more Ca": {"effective formation energy, eV": {"r²SCAN": 3.97, "PBEsol": 4.01, "RPBE": 3.58}, "log10 of its share of the sites at 400 °C": {"r²SCAN": -24.3, "PBEsol": -24.7, "RPBE": -21.4}}, "0.2 at.% more Si": {"effective formation energy, eV": {"r²SCAN": 1.4, "PBEsol": 1.47, "RPBE": 1.36}, "log10 of its share of the sites at 400 °C": {"r²SCAN": -10.3, "PBEsol": -10.7, "RPBE": -10.0}}, "r²SCAN relaxation volume": 29.0, "in r²SCAN": {"parts": [{"part": "Si interstitial", "neighbours": {"Si": "1 at 2.17", "Ca": "1 at 2.50, 2 at 2.92, 2 at 2.94"}}], "other atoms far off any site, with that distance": [["Si", 0.84], ["Ca", 0.7]]}, "structure": {"elements, in order": "Si49Ca48", "positions": [[-11.3762, -10.799, 10.7273], [-11.3578, -11.7639, 8.6089], [-6.8268, -9.9416, 6.8307], [-6.8151, -11.4029, 4.8754], [-6.8485, -9.9677, 10.7276], [-6.8193, -11.4217, 8.7599], [-4.5496, -4.6678, 6.8104], [-4.542, -6.0963, 4.841], [-4.5488, -4.6899, 10.7277], [-4.5615, -6.1336, 8.7674], [-4.5602, -15.2417, 6.7918], [-4.5418, -16.7922, 4.9116], [-4.6448, -15.1604, 10.7277], [-4.5676, -16.6532, 8.7663], [-2.2708, -10.0414, 2.8961], [-2.2703, -11.7634, 1.1427], [-2.2712, -9.9462, 6.8113], [-2.2718, -11.4416, 4.8855], [-2.2711, -9.9408, 10.7277], [-2.272, -11.3877, 8.769], [0.0165, -4.5447, 2.9614], [0.0215, -5.9569, 0.9876], [-9.0821, -15.3637, 6.8102], [-0.0019, -6.0964, 4.8408], [-9.0841, -15.3819, 10.7277], [-9.0703, -16.8278, 8.7678], [-6.8011, -9.9407, 2.9203], [-6.8119, -11.4206, 0.9923], [0.0051, -15.3636, 2.9423], [0.0169, -16.8277, 0.9846], [-9.0708, -4.5449, 6.7913], [-0.0021, -16.7922, 4.9117], [-8.9883, -4.4656, 10.7277], [-9.066, -5.9571, 8.7651], [2.2603, -9.9416, 2.9215], [2.2678, -11.4216, 0.9923], [2.2861, -9.9408, 6.8322], [2.2721, -11.4029, 4.8769], [-15.8652, -9.9667, 10.7277], [-6.812, -0.725, 8.7603], [-4.5494, -15.3635, 2.9421], [-4.5615, -16.8293, 0.9851], [-4.5604, -4.5459, 2.9608], [-4.5678, -5.9573, 0.9863], [-2.2714, -20.6419, 2.9411], [6.8152, -11.3876, 0.9835], [-11.3583, -10.0413, 6.8563], [-11.3592, -11.4417, 4.8669], [-11.3372, -8.625, 10.7266], [-11.3599, -14.6974, 8.7598], [-6.8409, -6.8344, 6.8333], [-6.8154, -14.5629, 4.8764], [-6.8743, -6.8283, 10.7277], [-6.8491, -14.551, 8.7441], [-4.5722, -1.5181, 6.7904], [-4.533, -9.2139, 4.8479], [-13.7861, -12.3553, 10.7276], [-4.5604, -9.2161, 8.773], [-4.5546, -12.1475, 6.8161], [-4.5331, -19.9097, 4.9044], [-4.5576, -12.1298, 10.7276], [-13.523, -9.2227, 8.8513], [-2.2723, -6.8379, 2.7918], [-2.2726, -14.6971, 0.9925], [-2.2721, -6.8508, 6.7928], [-2.272, -14.5739, 4.8607], [-11.3591, -17.5622, 10.7277], [-2.272, -14.4385, 8.6971], [-9.0761, -12.147, 2.936], [-0.0987, -9.2228, 0.9103], [-9.0579, -12.2147, 6.7889], [-0.0095, -9.2141, 4.849], [-8.9424, -12.3458, 10.7276], [0.0172, -9.2155, 8.7731], [-6.7901, -6.8348, 2.918], [2.3035, -3.8567, 1.0092], [0.0295, -12.2145, 2.9634], [0.0172, -19.9112, 0.9793], [0.0112, -12.147, 6.8165], [-9.0969, -9.2142, 4.9033], [-9.0732, -1.4339, 10.7278], [-9.1858, -9.223, 8.8416], [2.2464, -6.8345, 2.9192], [2.2381, -14.551, 1.0083], [-6.79, -17.5306, 6.8345], [-6.8155, -3.8672, 4.8762], [-6.7611, -17.5219, 10.7278], [-6.7838, -3.8567, 8.7434], [-4.572, -12.2138, 2.962], [4.5266, -9.2161, 0.9794], [4.5325, -12.1475, 2.9363], [-4.4353, -9.2226, 0.9007], [-2.2721, -17.5466, 2.9596], [-2.2721, -3.7426, 1.0556], [-2.2723, -17.5339, 6.9609], [-2.2721, -3.8781, 4.8919], [-11.3616, -6.1274, 10.7282]]}}], "doubts": ["Some of these results are doubtful; see the notes after them."], "notes_on_the_results": {"doubts": ["The search found other magnetic states, lower by up to 0.09 eV in r²SCAN. Their energies are used, but their structures weren't relaxed again. r²SCAN tends to overstate metals' magnetism."]}, "run_times": ["r²SCAN relaxation of the crystal, and its stresses in each functional, in our DFT code (4 atoms): 93 s on 16 vCPUs (AMD EPYC).", "r²SCAN relaxation in our DFT code, 13 runs (95 to 97 atoms): 14 to 108 s each on 16 vCPUs (AMD EPYC, Intel Xeon).", "r²SCAN single point, with a search for lower electronic states, in our DFT code, 5 runs (95 to 97 atoms): 173 to 650 s each on 16 vCPUs (AMD EPYC).", "PBEsol single point, with a search for lower electronic states, in our DFT code, 5 runs (95 to 97 atoms): 108 to 171 s each on 16 vCPUs (AMD EPYC).", "RPBE single point, with a search for lower electronic states, in our DFT code, 3 runs (96 atoms): 132 to 772 s each on 16 vCPUs (AMD EPYC).", "r²SCAN vibrations in our DFT code, 8 runs (95 to 97 atoms): 13 to 210 s each on one H200.", "search for forms on a learned potential, 6 runs (95 to 97 atoms): 29 to 312 s each on 16 vCPUs (AMD EPYC).", "r²SCAN single points on proposed structures in our DFT code, 6 runs (95 to 97 atoms): 35 to 161 s each on 16 vCPUs (AMD EPYC).", "r²SCAN single point, with a search for lower electronic states, in our DFT code, 2 runs (95 to 97 atoms): 14 to 16 s each on one H200.", "PBEsol single point, with a search for lower electronic states, in our DFT code, 2 runs (95 to 97 atoms): 12 to 14 s each on one H200.", "RPBE single point, with a search for lower electronic states, in our DFT code, 4 runs (95 to 97 atoms): 11 to 14 s each on one H200."]}